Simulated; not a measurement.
{"subject": "Diffusion of Mo along the Σ3 (111)[1-10] symmetric tilt boundary of Rh (fcc)", "series": ["Solutes and the host's own atoms diffusing along the Σ3 (111)[1-10] symmetric tilt boundary of Rh (fcc), in which the moving element changes", "Diffusion of Mo along grain boundaries of Rh (fcc), in which the boundary changes", "Diffusion of Mo along the Σ3 (111)[1-10] symmetric tilt boundary of metals, in which the host changes"], "method": "Plane-wave PAW r²SCAN, at a cutoff of 450 eV, with no spin–orbit coupling, zero-point energy, tunnelling or entropy. The periodic cell has 144 sites and one defect, 9.3 Å from its images. Its size is fixed, as are the atoms at its second boundary, 13.2 Å away. The perfect crystal's cell has 108 sites, and meshes that are about as dense. A learned potential proposed the defect's forms and the hops between them, some of several atoms at once, within about 4.5 Å of the boundary. An optimiser of ours then relaxed on r²SCAN's forces the forms that might be lowest, and the forms and saddles of the lowest routes, aiming at 0.03 eV/Å, on 6 k-points and with a Gaussian smearing of 0.25 eV. Those runs had no spin. Hops in which atoms pass from site to site in a ring round the cell were left out. Each relaxed hop was traced from end to end, in steps that move no atom by more than about 1 Å, so a short one may have no points but its ends and its top. No frequencies were calculated. Each energy is a single point on 30 k-points, with a search for lower electronic states, extrapolated from a smearing of 0.15 eV. There the program solves a few k-points and interpolates to the rest, and the search's trials take a coarser mesh. The other methods are such single points on r²SCAN's deciding structures, on 30 k-points, scaled to their own volume of Rh: PBEsol (360 eV, lengths × 0.9943) and RPBE (360 eV, lengths × 1.0142). Lengths, charges and moments are r²SCAN's. A route is a chain of hops that carries Mo on without end, at least partly along the named direction, and its migration barrier is its highest point over that defect's lowest form. A guest and its vacancy or extra atom travel together, within about half the cell's width, so routes on which they part are left out. Each activation energy counts from the lowest state in its own cell, so where the boundary binds the mover it can have a higher one than the crystal and still carry more. An activation energy adds the cost of forming that defect from the lowest state of Mo in the same cell, with the host's atoms taken from or given to the perfect crystal.", "known_errors": "In random cases without a gap, a second search, twice as hard and on another potential, changed the easiest direction's value by 0.03 eV on average (2% of the mean value), and by over 0.1 eV in 4 of 32, and the other direction's by 0.02 eV on average (1% of the mean value), and by over 0.1 eV in 3 of 32. In tests, mostly of metals' grain boundaries, a new search in a cell of about twice the area changed the easiest direction's value by 0.15 eV on average (8% of the mean value), and by over 0.1 eV in 7 of 12, and the other direction's by 0.13 eV on average (6% of the mean value), and by over 0.1 eV in 3 of 11. One ordered boundary or interface at 0 K isn't a real one, which is more disordered and has many routes.", "lab_check": "This sort missed its lab check, of activation energies in metals. Differences between guests in one metal were off by 0.41 eV, or 148% of their measured size. Differences between metals' self-diffusion were off by 0.50 eV, or 54% of their measured size. Most guests' measurements are of the triple product, which includes segregation, and were compared with the route's top over the guest in the perfect crystal. The median of three of our higher-energy boundaries stood for a polycrystal. Each was taken in its easiest direction, though a real polycrystal needs the harder ones too.", "clean_boundary": {"method": "r²SCAN", "crystal": "fcc", "sigma": 3, "disorientation_deg": 60.0, "energy_J_m2": 0.133, "excess_volume_A": 0.0, "work_of_separation_J_m2": 4.39, "roomiest_hole_radius_A": 1.9, "roomiest_hole_radius_in_the_bulk_A": 1.9, "repeat_in_coincidence_cells": 1, "found_by": "A search of 3,485 trials on interatomic potentials, ranked by the learned PET-MAD, varied the grains' slide, the boundary's number of atoms and its repeat, at the crystal's composition. r²SCAN relaxed the lowest candidates, and this is the lowest of those that ended soundly, or the simplest that ties with it."}, "in_the_perfect_crystal": [{"defect": "Mo on a site", "searched": {"PET-MAD": {"starts": 5, "forms": 1}, "r²SCAN": {"forms": 1}}, "forms": [{"form": "A", "Mo": {"neighbours_A": {"Rh": [2.67, 2.67, 2.67, 2.67, 2.67, 2.67, 2.67, 2.67, 2.67, 2.67, 2.67, 2.67]}, "next_atom_beyond_those_A": 3.8, "Voronoi_volume_A3": 13.5, "from_the_nearest_Rh_site_A": 0.0, "Bader_charge_e": 1.08}, "over_the_lowest_form_eV": {"r²SCAN": 0.0}}], "lowest_form_over_the_lowest_state_of_Mo_here_eV": {"r²SCAN": 0.0, "PBEsol": 0.0, "RPBE": 0.0}}, {"defect": "Mo in place of Rh, with one Rh vacancy", "searched": {"PET-MAD": {"starts": 20, "forms": 6, "paths": 12}, "r²SCAN": {"forms": 3, "paths": 2}}, "forms": [{"form": "A", "Mo": {"neighbours_A": {"Rh": [2.65, 2.65, 2.65, 2.65, 2.67, 2.67, 2.68, 2.69, 2.69, 2.69, 2.69, 2.72]}, "next_atom_beyond_those_A": 3.77, "Voronoi_volume_A3": 13.5, "from_the_nearest_Rh_site_A": 0.04, "Bader_charge_e": 1.09}, "emptiest_Rh_site_before_it_was_emptied": {"neighbours_A": {"Rh": [2.69, 2.69, 2.69, 2.69, 2.69, 2.69, 2.69, 2.69, 2.69, 2.69, 2.69, 2.69]}, "next_atom_beyond_those_A": 3.8, "Voronoi_volume_A3": 13.7}, "nearest_atom_to_that_site_now_A": 2.64, "Mo_to_that_A": 5.33, "over_the_lowest_form_eV": {"r²SCAN": 0.0}}, {"form": "B", "Mo": {"neighbours_A": {"Rh": [2.67, 2.67, 2.67, 2.67, 2.67, 2.67, 2.67, 2.67, 2.67, 2.67, 2.67, 2.68]}, "next_atom_beyond_those_A": 3.8, "Voronoi_volume_A3": 13.5, "from_the_nearest_Rh_site_A": 0.0, "Bader_charge_e": 1.09}, "emptiest_Rh_site_before_it_was_emptied": {"neighbours_A": {"Rh": [2.69, 2.69, 2.69, 2.69, 2.69, 2.69, 2.69, 2.69, 2.69, 2.69, 2.69, 2.69]}, "next_atom_beyond_those_A": 3.8, "Voronoi_volume_A3": 13.7}, "nearest_atom_to_that_site_now_A": 2.63, "Mo_to_that_A": 7.11, "over_the_lowest_form_eV": {"r²SCAN": 0.04}}, {"form": "C", "Mo": {"neighbours_A": {"Rh": [2.62, 2.62, 2.62, 2.62, 2.67, 2.67, 2.68, 2.7, 2.7, 2.7, 2.7]}, "next_atom_beyond_those_A": 3.74, "Voronoi_volume_A3": 14.3, "from_the_nearest_Rh_site_A": 0.05, "Bader_charge_e": 1.08}, "emptiest_Rh_site_before_it_was_emptied": {"neighbours_A": {"Rh": [2.69, 2.69, 2.69, 2.69, 2.69, 2.69, 2.69, 2.69, 2.69, 2.69, 2.69, 2.69]}, "next_atom_beyond_those_A": 3.8, "Voronoi_volume_A3": 13.7}, "nearest_atom_to_that_site_now_A": 2.63, "Mo_to_that_A": 2.64, "over_the_lowest_form_eV": {"r²SCAN": 0.15}}], "lowest_form_over_the_lowest_state_of_Mo_here_eV": {"r²SCAN": 1.73, "PBEsol": 1.97, "RPBE": 1.63}, "main_hops": [{"hop": 1, "between_forms": ["C", "C"], "atoms_that_move_A": [["Mo", 2.59]], "Mo_at_the_top": {"neighbours_A": {"Rh": [2.42, 2.42, 2.42, 2.43, 2.91, 2.91, 2.93, 2.93]}, "next_atom_beyond_those_A": 3.53, "Voronoi_volume_A3": 16.9, "Bader_charge_e": 1.09}, "top_over_its_two_ends_eV": {"r²SCAN": [2.05, 2.05]}, "top_over_the_lowest_form_eV": {"r²SCAN": 2.2}}], "lowest_route_in_any_direction": {"hops_in_a_repeat": 4, "repeat_A": 2.69, "highest_hop": 1, "migration_barrier_eV": {"r²SCAN": 2.2, "PBEsol": 2.26, "RPBE": 2.06}}}, {"defect": "Mo as an interstitial, or on a site beside an interstitial Rh atom", "not_calculated": "The learned potential put this defect's forms, and any routes that it found, over 1 eV above another's."}], "at_the_boundary": [{"defect": "Mo on a site", "searched": {"PET-MAD": {"starts": 15, "forms": 3}, "r²SCAN": {"forms": 3}}, "forms": [{"form": "A", "Mo": {"height_A": 2.17, "neighbours_A": {"Rh": [2.66, 2.66, 2.66, 2.66, 2.67, 2.67, 2.67, 2.67, 2.67, 2.69, 2.69, 2.69]}, "next_atom_beyond_those_A": 3.79, "Voronoi_volume_A3": 13.5, "from_the_nearest_Rh_site_A": 0.03, "Bader_charge_e": 1.08}, "over_the_lowest_form_eV": {"r²SCAN": 0.0}}, {"form": "B", "Mo": {"height_A": 0.0, "neighbours_A": {"Rh": [2.66, 2.66, 2.66, 2.66, 2.66, 2.66, 2.68, 2.68, 2.68, 2.68, 2.68, 2.68]}, "next_atom_beyond_those_A": 3.81, "Voronoi_volume_A3": 13.5, "from_the_nearest_Rh_site_A": 0.01, "Bader_charge_e": 1.07}, "over_the_lowest_form_eV": {"r²SCAN": 0.03}}, {"form": "C", "Mo": {"height_A": 4.39, "neighbours_A": {"Rh": [2.67, 2.67, 2.67, 2.67, 2.67, 2.67, 2.67, 2.67, 2.67, 2.67, 2.67, 2.67]}, "next_atom_beyond_those_A": 3.8, "Voronoi_volume_A3": 13.4, "from_the_nearest_Rh_site_A": 0.0, "Bader_charge_e": 1.08}, "over_the_lowest_form_eV": {"r²SCAN": 0.1}}], "lowest_form_over_the_lowest_state_of_Mo_here_eV": {"r²SCAN": 0.0, "PBEsol": 0.0, "RPBE": 0.0}}, {"defect": "Mo in place of Rh, with one Rh vacancy", "searched": {"PET-MAD": {"starts": 59, "forms": 28, "paths": 39}, "r²SCAN": {"forms": 4, "paths": 3, "further_tops_looked_at": 1}}, "forms": [{"form": "A", "Mo": {"height_A": 0.0, "neighbours_A": {"Rh": [2.65, 2.65, 2.65, 2.65, 2.65, 2.65, 2.69, 2.69, 2.69, 2.72, 2.72, 2.72]}, "next_atom_beyond_those_A": 3.81, "Voronoi_volume_A3": 13.6, "from_the_nearest_Rh_site_A": 0.01, "Bader_charge_e": 1.1}, "emptiest_Rh_site_before_it_was_emptied": {"height_A": 0.0, "neighbours_A": {"Rh": [2.69, 2.69, 2.69, 2.69, 2.69, 2.69, 2.69, 2.69, 2.69, 2.69, 2.69, 2.69]}, "next_atom_beyond_those_A": 3.8, "Voronoi_volume_A3": 13.8}, "nearest_atom_to_that_site_now_A": 2.65, "Mo_to_that_A": 5.37, "over_the_lowest_form_eV": {"r²SCAN": 0.0}}, {"form": "B", "Mo": {"height_A": 2.17, "neighbours_A": {"Rh": [2.66, 2.66, 2.66, 2.67, 2.67, 2.67, 2.68, 2.68, 2.68, 2.71, 2.71, 2.72]}, "next_atom_beyond_those_A": 3.79, "Voronoi_volume_A3": 13.6, "from_the_nearest_Rh_site_A": 0.03, "Bader_charge_e": 1.11}, "emptiest_Rh_site_before_it_was_emptied": {"height_A": 2.2, "neighbours_A": {"Rh": [2.68, 2.68, 2.68, 2.69, 2.69, 2.69, 2.69, 2.69, 2.69, 2.69, 2.69, 2.69]}, "next_atom_beyond_those_A": 3.8, "Voronoi_volume_A3": 13.7}, "nearest_atom_to_that_site_now_A": 2.64, "Mo_to_that_A": 5.37, "over_the_lowest_form_eV": {"r²SCAN": 0.03}}, {"form": "C", "Mo": {"height_A": 0.0, "neighbours_A": {"Rh": [2.62, 2.62, 2.64, 2.64, 2.65, 2.65, 2.68, 2.68, 2.69, 2.7, 2.71]}, "next_atom_beyond_those_A": 3.74, "Voronoi_volume_A3": 14.4, "from_the_nearest_Rh_site_A": 0.04, "Bader_charge_e": 1.07}, "emptiest_Rh_site_before_it_was_emptied": {"height_A": 0.0, "neighbours_A": {"Rh": [2.69, 2.69, 2.69, 2.69, 2.69, 2.69, 2.69, 2.69, 2.69, 2.69, 2.69, 2.69]}, "next_atom_beyond_those_A": 3.8, "Voronoi_volume_A3": 13.8}, "nearest_atom_to_that_site_now_A": 2.62, "Mo_to_that_A": 2.64, "over_the_lowest_form_eV": {"r²SCAN": 0.25}}], "lowest_form_over_the_lowest_state_of_Mo_here_eV": {"r²SCAN": 1.46, "PBEsol": 1.7, "RPBE": 1.38}, "main_hops": [{"hop": 1, "between_forms": ["one that isn't listed", "C"], "atoms_that_move_A": [["Rh", 2.66]], "Rh_at_the_top": {"height_A": 0.0, "neighbours_A": {"Rh": [2.39, 2.48, 2.48, 2.5, 2.82, 2.82, 2.84, 2.85]}, "next_atom_beyond_those_A": 3.42, "Voronoi_volume_A3": 16.9, "Bader_charge_e": 0.06}, "top_over_the_lowest_form_eV": {"r²SCAN": 1.97}}, {"hop": 2, "between_forms": ["C", "C"], "atoms_that_move_A": [["Mo", 2.6]], "Mo_at_the_top": {"height_A": 0.0, "neighbours_A": {"Rh": [2.36, 2.45, 2.45, 2.48, 2.83, 2.83, 2.84, 2.84]}, "next_atom_beyond_those_A": 3.42, "Voronoi_volume_A3": 16.7, "Bader_charge_e": 1.09}, "top_over_its_two_ends_eV": {"r²SCAN": [1.73, 1.73]}, "top_over_the_lowest_form_eV": {"r²SCAN": 1.99}}], "lowest_route_along_[1-10]": {"hops_in_a_repeat": 5, "repeat_A": {"[1-10]": 1.34, "[11-2]": 2.33}, "highest_hop": 2, "migration_barrier_eV": {"r²SCAN": 1.99, "PBEsol": 2.07, "RPBE": 1.86}}, "lowest_route_along_[11-2]": {"hops_in_a_repeat": 5, "repeat_A": {"[1-10]": 1.34, "[11-2]": 2.33}, "highest_hop": 2, "migration_barrier_eV": {"r²SCAN": 1.99, "PBEsol": 2.07, "RPBE": 1.86}}}, {"defect": "Mo as an interstitial, or on a site beside an interstitial Rh atom", "not_calculated": "The learned potential put this defect's forms, and any routes that it found, over 1 eV above another's."}], "result": {"in the perfect crystal": {"carried_in_r²SCAN_by": "Mo in place of Rh, with one Rh vacancy", "activation_energy_eV": {"r²SCAN": 3.93, "PBEsol": 4.23, "RPBE": 3.68}}, "along [1-10]": {"carried_in_r²SCAN_by": "Mo in place of Rh, with one Rh vacancy", "activation_energy_eV": {"r²SCAN": 3.45, "PBEsol": 3.77, "RPBE": 3.24}}, "along [11-2]": {"carried_in_r²SCAN_by": "Mo in place of Rh, with one Rh vacancy", "activation_energy_eV": {"r²SCAN": 3.45, "PBEsol": 3.77, "RPBE": 3.24}}, "segregation_energy_eV_negative_if_bound": {"r²SCAN": -0.06, "PBEsol": -0.06, "RPBE": -0.05}, "easiest_top_over_the_lowest_state_in_the_perfect_crystal_eV": {"r²SCAN": 3.39, "PBEsol": 3.71, "RPBE": 3.19}, "easiest_direction_less_the_perfect_crystal_eV": {"r²SCAN": -0.48, "PBEsol": -0.46, "RPBE": -0.44}, "agreement": "The methods agree on the sign. In r²SCAN, PBEsol and RPBE the activation energy is lower along the boundary. They span 0.04 eV, or 8% of the largest.", "with_the_segregation_energy_counted": {"about": "That difference plus the segregation energy is the change in the activation energy of the flux of Mo, while it's dilute and in equilibrium with the perfect crystal. A strongly bound one soon fills its sites, and then gains less.", "easiest_direction_less_the_perfect_crystal_eV": {"r²SCAN": -0.54, "PBEsol": -0.52, "RPBE": -0.5}, "agreement": "The methods agree on the sign. In r²SCAN, PBEsol and RPBE that flux has a lower activation energy along the boundary. They span 0.04 eV, or 7% of the largest."}, "log10_rates": {"about": "The common logarithm of (kT/h) exp(−E/kT), per second, with that activation energy as E. The prefactor is assumed, and entropies and correlation are left out, so it may be off by a few powers of ten.", "at_100_C": {"easiest direction": {"r²SCAN": -33.7, "PBEsol": -38.0, "RPBE": -30.9, "spread": 7.1}, "perfect crystal": {"r²SCAN": -40.2, "PBEsol": -44.2, "RPBE": -36.8, "spread": 7.4}}, "at_400_C": {"easiest direction": {"r²SCAN": -12.7, "PBEsol": -15.1, "RPBE": -11.1, "spread": 4.0}, "perfect crystal": {"r²SCAN": -16.3, "PBEsol": -18.5, "RPBE": -14.4, "spread": 4.1}}}}, "structures": {"of": "Mo in place of Rh, with one Rh vacancy, at the boundary, relaxed in r²SCAN", "cell_A": [[8.0623, 4.6548, 0.0], [-8.0623, 4.6548, 0.0], [0.0, 0.0, 26.3366]], "boundary_at_z_A": 13.17, "symbols": "Rh Rh Rh Rh Rh Rh Rh Rh Rh Rh Rh Rh Rh Rh Rh Rh Rh Rh Rh Rh Rh Rh Rh Rh Rh Rh Rh Rh Rh Rh Rh Rh Rh Rh Rh Rh Rh Rh Rh Rh Rh Rh Rh Rh Rh Rh Rh Rh Rh Rh Rh Rh Rh Rh Rh Rh Rh Rh Rh Rh Rh Rh Rh Rh Rh Rh Rh Rh Rh Rh Rh Rh Rh Rh Rh Rh Rh Rh Rh Rh Rh Rh Rh Rh Rh Rh Rh Rh Rh Rh Rh Rh Rh Rh Rh Rh Rh Rh Rh Rh Rh Rh Rh Rh Rh Rh Rh Rh Rh Rh Rh Rh Rh Rh Rh Rh Rh Rh Rh Rh Rh Rh Rh Rh Rh Rh Rh Rh Rh Rh Rh Rh Rh Rh Rh Rh Rh Rh Rh Rh Rh Rh Mo", "lowest_form_A": [[-3.36, 5.82, 0.0], [-2.02, 3.49, 0.0], [-0.67, 5.82, 0.0], [0.67, 8.15, 0.0], [0.67, 3.49, 0.0], [2.02, 5.82, 0.0], [3.36, 8.15, 0.0], [2.02, 1.16, 0.0], [3.36, 3.49, 0.0], [4.7, 5.82, 0.0], [6.05, 3.49, 0.0], [7.39, 5.82, 0.0], [-4.7, 5.04, 2.2], [-2.02, 6.59, 4.39], [-3.36, 5.82, 6.6], [-4.7, 5.04, 8.8], [-2.03, 6.59, 11.01], [-2.03, 6.59, 15.33], [-4.7, 5.04, 17.54], [-3.36, 5.82, 19.74], [-2.02, 6.59, 21.94], [-4.7, 5.04, 24.13], [-3.36, 2.72, 2.2], [-0.67, 4.26, 4.4], [-2.02, 3.49, 6.6], [-3.37, 2.7, 8.77], [-0.66, 4.27, 10.98], [-2.02, 3.49, 13.17], [-0.66, 4.27, 15.36], [-3.37, 2.7, 17.57], [-2.03, 3.49, 19.74], [-0.67, 4.26, 21.94], [-3.36, 2.72, 24.13], [-2.02, 5.04, 2.2], [0.67, 6.59, 4.39], [-0.68, 5.81, 6.59], [-2.02, 5.04, 8.8], [0.69, 6.58, 11.0], [-0.65, 5.8, 13.17], [0.69, 6.58, 15.34], [-2.02, 5.04, 17.54], [-0.68, 5.82, 19.75], [0.67, 6.59, 21.95], [-2.02, 5.04, 24.13], [-0.67, 7.37, 2.2], [2.01, 8.92, 4.4], [0.67, 8.14, 6.59], [-0.66, 7.37, 8.77], [2.0, 8.9, 10.98], [0.68, 8.12, 13.17], [2.0, 8.9, 15.36], [-0.66, 7.37, 17.57], [0.67, 8.14, 19.75], [2.01, 8.92, 21.94], [-0.68, 7.37, 24.13], [-0.67, 2.71, 2.2], [2.01, 4.26, 4.39], [0.66, 3.49, 6.59], [-0.68, 2.71, 8.79], [2.01, 4.28, 11.0], [0.68, 3.51, 13.17], [2.01, 4.28, 15.33], [-0.68, 2.71, 17.55], [0.66, 3.49, 19.75], [2.01, 4.27, 21.95], [-0.67, 2.71, 24.13], [0.67, 5.04, 2.2], [3.36, 6.59, 4.39], [2.01, 5.82, 6.59], [0.67, 5.05, 8.79], [3.34, 6.58, 11.0], [3.34, 6.58, 15.33], [0.67, 5.04, 17.54], [2.01, 5.82, 19.74], [3.36, 6.59, 21.95], [0.67, 5.04, 24.14], [2.01, 7.37, 2.2], [4.7, 8.92, 4.4], [3.36, 8.15, 6.59], [2.02, 7.36, 8.79], [4.7, 8.93, 11.01], [3.33, 8.12, 13.17], [4.7, 8.93, 15.33], [2.02, 7.37, 17.54], [3.36, 8.15, 19.75], [4.7, 8.92, 21.94], [2.01, 7.37, 24.14], [0.67, 0.39, 2.2], [3.36, 1.94, 4.39], [2.01, 1.17, 6.6], [0.67, 0.39, 8.79], [3.36, 1.93, 11.01], [2.01, 1.16, 13.17], [3.36, 1.93, 15.33], [0.67, 0.39, 17.55], [2.01, 1.17, 19.74], [3.36, 1.94, 21.94], [0.67, 0.39, 24.13], [2.02, 2.71, 2.2], [4.7, 4.27, 4.4], [3.36, 3.49, 6.59], [2.0, 2.72, 8.77], [4.68, 4.28, 10.98], [3.35, 3.52, 13.17], [4.68, 4.28, 15.36], [2.0, 2.72, 17.57], [3.36, 3.49, 19.75], [4.7, 4.27, 21.94], [2.01, 2.71, 24.13], [3.36, 5.04, 2.2], [6.04, 6.59, 4.39], [4.7, 5.81, 6.59], [3.35, 5.04, 8.79], [6.04, 6.6, 10.98], [4.67, 5.82, 13.17], [6.04, 6.6, 15.36], [3.35, 5.04, 17.54], [4.7, 5.81, 19.75], [6.04, 6.59, 21.94], [3.36, 5.04, 24.14], [4.7, 2.71, 2.2], [7.39, 4.26, 4.39], [6.05, 3.48, 6.6], [4.7, 2.71, 8.8], [7.38, 4.25, 10.98], [6.04, 3.49, 13.17], [7.38, 4.26, 15.36], [4.7, 2.71, 17.54], [6.05, 3.48, 19.74], [7.39, 4.26, 21.94], [4.7, 2.71, 24.13], [6.04, 5.04, 2.2], [8.73, 6.59, 4.39], [7.39, 5.82, 6.59], [6.04, 5.04, 8.79], [8.74, 6.59, 10.98], [7.38, 5.82, 13.17], [8.74, 6.6, 15.36], [6.04, 5.04, 17.55], [7.39, 5.82, 19.75], [8.73, 6.59, 21.94], [6.04, 5.04, 24.13], [-3.37, 5.82, 13.17]], "top_of_the_easiest_route_A": [[-3.36, 5.82, 0.0], [-2.02, 3.49, 0.0], [-0.67, 5.82, 0.0], [0.67, 8.15, 0.0], [0.67, 3.49, 0.0], [2.02, 5.82, 0.0], [3.36, 8.15, 0.0], [2.02, 1.16, 0.0], [3.36, 3.49, 0.0], [4.7, 5.82, 0.0], [6.05, 3.49, 0.0], [7.39, 5.82, 0.0], [-4.7, 5.04, 2.2], [-2.02, 6.59, 4.39], [-3.36, 5.82, 6.59], [-4.71, 5.05, 8.76], [-2.06, 6.56, 11.05], [-2.06, 6.56, 15.29], [-4.72, 5.05, 17.58], [-3.36, 5.82, 19.75], [-2.02, 6.59, 21.94], [-4.7, 5.04, 24.14], [-3.36, 2.71, 2.2], [-0.67, 4.26, 4.39], [-2.02, 3.49, 6.59], [-3.36, 2.7, 8.76], [-0.72, 4.24, 11.05], [-0.72, 4.24, 15.28], [-3.36, 2.7, 17.58], [-2.02, 3.49, 19.75], [-0.67, 4.27, 21.94], [-3.36, 2.71, 24.14], [-2.02, 5.04, 2.2], [0.67, 6.59, 4.39], [-0.68, 5.82, 6.59], [-2.02, 5.04, 8.79], [0.7, 6.61, 10.95], [-0.49, 5.92, 13.17], [0.7, 6.61, 15.38], [-2.02, 5.04, 17.55], [-0.68, 5.82, 19.75], [0.67, 6.59, 21.94], [-2.02, 5.04, 24.14], [-0.67, 7.37, 2.2], [2.01, 8.92, 4.39], [0.67, 8.14, 6.59], [-0.67, 7.36, 8.79], [2.01, 8.94, 10.97], [0.69, 8.19, 13.17], [2.01, 8.94, 15.37], [-0.67, 7.36, 17.55], [0.67, 8.14, 19.74], [2.01, 8.92, 21.94], [-0.67, 7.37, 24.13], [-0.67, 2.71, 2.2], [2.01, 4.26, 4.39], [0.67, 3.49, 6.6], [-0.68, 2.72, 8.8], [1.99, 4.26, 10.98], [0.65, 3.47, 13.17], [2.0, 4.26, 15.36], [-0.68, 2.72, 17.53], [0.67, 3.49, 19.74], [2.01, 4.26, 21.94], [-0.67, 2.71, 24.13], [0.67, 5.04, 2.2], [3.36, 6.59, 4.39], [2.01, 5.82, 6.59], [0.66, 5.05, 8.79], [3.37, 6.58, 10.97], [2.06, 5.81, 13.17], [3.37, 6.58, 15.37], [0.66, 5.05, 17.55], [2.01, 5.82, 19.74], [3.36, 6.59, 21.94], [0.67, 5.04, 24.13], [2.01, 7.37, 2.2], [4.7, 8.92, 4.39], [3.36, 8.15, 6.58], [2.02, 7.37, 8.78], [4.66, 8.89, 10.94], [3.38, 8.16, 13.17], [4.66, 8.89, 15.4], [2.02, 7.37, 17.56], [3.36, 8.15, 19.76], [4.7, 8.92, 21.95], [2.01, 7.37, 24.13], [0.67, 0.39, 2.2], [3.36, 1.94, 4.39], [2.01, 1.16, 6.58], [0.66, 0.39, 8.79], [3.36, 1.92, 11.0], [2.05, 1.18, 13.17], [3.36, 1.93, 15.34], [0.66, 0.39, 17.55], [2.01, 1.16, 19.75], [3.36, 1.94, 21.95], [0.67, 0.39, 24.13], [2.01, 2.71, 2.2], [4.7, 4.26, 4.39], [3.36, 3.49, 6.59], [2.01, 2.72, 8.79], [4.7, 4.25, 10.98], [3.38, 3.48, 13.17], [4.7, 4.25, 15.35], [2.01, 2.72, 17.55], [3.36, 3.49, 19.74], [4.7, 4.26, 21.94], [2.01, 2.71, 24.13], [3.36, 5.04, 2.2], [6.04, 6.59, 4.39], [4.7, 5.81, 6.58], [3.36, 5.03, 8.79], [6.03, 6.6, 11.0], [4.74, 5.84, 13.17], [6.03, 6.6, 15.34], [3.36, 5.04, 17.55], [4.7, 5.81, 19.75], [6.04, 6.59, 21.95], [3.36, 5.04, 24.13], [4.7, 2.71, 2.2], [7.39, 4.26, 4.39], [6.04, 3.49, 6.6], [4.7, 2.7, 8.8], [7.37, 4.25, 10.98], [6.01, 3.48, 13.17], [7.37, 4.25, 15.36], [4.7, 2.7, 17.53], [6.04, 3.49, 19.74], [7.39, 4.26, 21.94], [4.7, 2.71, 24.13], [6.04, 5.04, 2.2], [8.73, 6.59, 4.39], [7.39, 5.82, 6.59], [6.04, 5.04, 8.79], [8.71, 6.6, 10.98], [7.39, 5.84, 13.17], [8.72, 6.6, 15.35], [6.04, 5.04, 17.55], [7.39, 5.82, 19.74], [8.73, 6.59, 21.94], [6.04, 5.04, 24.13], [-2.54, 4.74, 13.17]]}, "run_times": ["search for forms and paths on the learned potential PET-MAD, 13 runs (107 to 144 atoms): 2 to 2,682 s each on 8 vCPUs (AMD EPYC, Intel Xeon).", "search for forms and paths on the learned potential PET-MAD, 2 runs (143 to 145 atoms): 326 to 7,248 s each on 16 vCPUs (AMD EPYC).", "force constants on the learned potential PET-MAD, from which DFT's optimiser starts, 6 runs (143 to 144 atoms): 52 to 92 s each on 8 vCPUs (AMD EPYC, Intel Xeon).", "r²SCAN relaxations of forms, paths and saddles in the DFT code, 7 runs (143 to 144 atoms): 9 to 52 s each on one H100.", "r²SCAN single point, with a search for lower electronic states, in the DFT code, 13 runs (107 to 144 atoms): 35 to 67 s each on one H100.", "PBEsol stresses of the perfect crystal, for its lattice, in the DFT code (1 atoms): 6 s on 16 vCPUs (AMD EPYC).", "PBEsol single point, with a search for lower electronic states, in the DFT code, 6 runs (143 to 144 atoms): 27 to 32 s each on one H100.", "RPBE stresses of the perfect crystal, for its lattice, in the DFT code (1 atoms): 5 s on 16 vCPUs (AMD EPYC).", "RPBE single point, with a search for lower electronic states, in the DFT code, 6 runs (143 to 144 atoms): 29 to 33 s each on one H100.", "r²SCAN single point, with a search for lower electronic states, in the DFT code, 2 runs (108 to 144 atoms): 39 to 54 s each on one H200.", "PBEsol single point, with a search for lower electronic states, in the DFT code (144 atoms): 29 s on one H200.", "RPBE single point, with a search for lower electronic states, in the DFT code (144 atoms): 31 s on one H200.", "r²SCAN relaxations of forms, paths and saddles in the DFT code, 6 runs (107 to 108 atoms): 192 to 526 s each on 8 vCPUs (AMD EPYC, AMD EPYC 9755).", "PBEsol single point, with a search for lower electronic states, in the DFT code, 5 runs (107 to 108 atoms): 139 to 421 s each on 8 vCPUs (AMD EPYC, AMD EPYC 9755).", "RPBE single point, with a search for lower electronic states, in the DFT code, 5 runs (107 to 108 atoms): 259 to 477 s each on 8 vCPUs (AMD EPYC, AMD EPYC 9755, Intel Xeon 6975P-C)."]}